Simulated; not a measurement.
{"material": "Ia-3 Mg₃P₂(100) on P4₂/nmc ZrO₂(001)", "family": "junctions of semiconductors and insulators", "design": {"substrate": "ZrO2 P4_2/nmc", "film": "Mg3P2", "fit": 1}, "method": "One abrupt interface between two stoichiometric slabs in vacuum, at 0 K, with the film strained to the substrate. Indices are on the axes of each space group's standard setting. Each crystal was relaxed beforehand in r²SCAN+rVV10 in VASP. The learned potential PET-MAD ranked its faces and endings, and with D3 chose the arrangement, and but for magnetic metals and some other magnets set the film's thinning and inner displacements and each slab's far face, which DFT holds as they are. r²SCAN+rVV10 in our DFT code (PAW, 480 eV, dipole correction) relaxed up to 6 Å on each side of the interface, and the same atoms of each slab alone, for up to three pairs of endings. The values are those of the pair with the highest work of separation less the cost of its two cuts, which is the potential's less what the bare slabs gain in DFT. Band edges are those of the unstrained bulk crystals in HSE06, plus any spin–orbit shift from r²SCAN in VASP, lined up by the atoms' potentials in each slab's middle, and followed to the interface along any field there.", "check_against_measurements": {"summary": "The valence offsets were compared with published measurements on 103 pairs, whatever face was measured, and the conduction offsets on 40, many of them derived from measured gaps. They were 0.91 and 0.93 eV off (root mean square). Half of the valence offsets were within 0.38 eV, but 19 missed by over 1 eV, and the worst by 3.9 eV. Sorted afterwards, those with a face that is said to be made neutral by a partly filled plane, or with a warning of a field, did no better than predicting no change, and those with a gap of over 6 eV were about 1.2 eV off. The work and the dipole are unchecked. About a fifth of the library was added after this comparison: most of its magnets, ordered alloys and semimetals, every crystal of over 24 atoms, and those with Pr, Nd or a noble gas.", "properties": {"valence offset": {"bar": "missed, with a mean error in a change of 0.92 eV, against a bar of 0.35 and 1.76 for predicting no change", "least_change_taken_as_resolved": "0.95 eV"}, "conduction offset": {"bar": "missed, with a mean error in a change of 0.70 eV, against a bar of 0.35 and 1.42 for predicting no change", "least_change_taken_as_resolved": "0.95 eV"}}}, "warnings": ["Only those faces of Mg₃P₂ that have small cells were tried, so it may have one of lower energy.", "Nothing tests how far the two crystals would react in time, or whether this interface could be grown. Other faces, endings or oxygen contents can give very different values."], "caution": "Some of these results are doubtful; see the notes after them.", "substrate": {"formula": "ZrO2", "space_group": "P4_2/nmc", "lattice_lengths_A": [3.596, 3.596, 5.201], "face": "(001)", "cells_in_the_ending": 1, "outer_planes_before_relaxing": "O, Zr at 1.0 Å, O at 2.1 Å, O at 2.6 Å", "on_the_relaxed_bare_face": "each element's outermost atom lies at a depth of 0.0 Å for O and 0.9 Å for Zr", "hse06_gap_eV": 5.69, "r2scan_rvv10_gap_without_spin_orbit_coupling_eV": 4.58, "spin_orbit_coupling_included": true, "bare_ionisation_energy_eV": 8.9, "bare_electron_affinity_eV": 3.21}, "film": {"formula": "Mg3P2", "space_group": "Ia-3", "lattice_lengths_A": [11.969, 11.969, 11.969], "face": "(100)", "cells_in_the_ending": 1, "outer_planes_before_relaxing": "Mg, P₄ at 1.6 Å, Mg₇ at 2.8 Å (the cut goes through a plane of Mg₈, and leaves it partly filled, with Mg)", "on_the_relaxed_bare_face": "each element's outermost atom lies at a depth of 0.0 Å for Mg and 0.9 Å for P", "note": "The lattice lengths are the unstrained crystal's, and the bare levels the strained film's.", "hse06_gap_eV": 2.23, "r2scan_rvv10_gap_without_spin_orbit_coupling_eV": 1.91, "spin_orbit_coupling_included": false, "bare_ionisation_energy_eV": 5.6, "bare_electron_affinity_eV": 3.37}, "fit": "1 cell of Mg₃P₂(100) on 10 of ZrO₂(001), with [010] along [130], in 129.3 Å² and 370 atoms; the film is strained by −5.0% and −5.0% in the plane and +4.3% along its normal", "values": {"valence_offset_eV": 3.38, "conduction_offset_eV": -0.08, "work_of_separation_J_per_m2": 1.56, "shortest_distance_across_A": 1.99, "interface_dipole_eV": 0.08, "alignment": "between types I and II, as the two conduction edges are nearly level"}, "standard_errors": {}, "definitions": {"valence_offset_eV": "The film's valence edge less the substrate's.", "conduction_offset_eV": "The film's conduction edge less the substrate's.", "work_of_separation_J_per_m2": "The energy to part the interface into two relaxed slabs, with the film still strained.", "shortest_distance_across_A": "The shortest distance between an atom of the substrate and one of the film.", "interface_dipole_eV": "How far joining raises the film's levels against the substrate's, from where a common vacuum level puts them."}, "search": ["the learned potential PET-MAD, with D3's dispersion, relaxed 64 placings of 2 pairs of endings, and has a work of separation of 1.66 J/m² for this one", "ZrO₂ ends, before relaxing and in one cell of its face, in O, Zr at 1.0 Å, O at 2.1 Å, O at 2.6 Å", "Mg₃P₂ ends, before relaxing and in one cell of its face, in Mg, P₄ at 1.6 Å, Mg₇ at 2.8 Å (the cut goes through a plane of Mg₈, and leaves it partly filled, with Mg)"], "other_endings": ["in the same DFT with Mg₃P₂ ending in Mg₂, P₄ at 1.6 Å, Mg₆ at 2.8 Å (the cut goes through a plane of Mg₈, and leaves it partly filled, with Mg₂), which ranks 0.80 J/m² behind: valence offset +3.85 eV, conduction offset +0.38 eV, dipole −0.71 eV and work of separation 0.88 J/m², with a bare ionisation energy of 4.35 eV for Mg₃P₂ and Mg–O nearest across (its joined cell's furthest atom, of Mg, moved 1.43 Å; less sure, for a rearranged joined cell)"], "bonding": "shortest distance across 1.99 Å (Mg–O, the film's atom first); contacts within 1.17 times their covalent radii and 0.7 Å of both atoms' shortest: Mg–O 10.1 per nm² at 1.99–2.34 Å, P–Zr 6.2 per nm² at 2.42–3.23 Å", "structure": {"cell_A": [[3.596, 10.788, 0.0], [-10.788, 3.596, 0.0], [0.0, 0.0, 57.6]], "symbols": "O Zr O O Zr O O Zr O O Zr O O Zr O O Zr O O Zr O O Zr O O Zr O O Zr O O Zr O O Zr O O Zr O O Zr O O Zr O O Zr O O Zr O O Zr O O Zr O O Zr O O Zr O O Zr O O Zr O O Zr O O Zr O O Zr O O Zr O O Zr O O Zr O O Zr O O Zr O O Zr O O Zr O O Zr O O Zr O O Zr O O Zr O O Zr O O Zr O O Zr O O Zr O O Zr O O Zr O O Zr O O Zr O O Zr O O Zr O O Zr O O Zr O O Zr O O Zr O O Zr O O Zr O O Zr O O Zr O O Zr O O Zr O O Zr O O Zr O O Zr O O Zr O O Zr O O Zr O O Zr O O Zr O O Zr O O Zr O O Zr O O Zr O O Zr O Mg P P P P Mg Mg Mg Mg Mg Mg Mg Mg Mg Mg Mg P P P P P P P P Mg Mg Mg Mg Mg Mg Mg Mg Mg Mg Mg Mg P P P P P P P P Mg Mg Mg Mg Mg Mg Mg Mg Mg Mg Mg Mg P P P P P P P P Mg Mg Mg Mg Mg Mg Mg Mg Mg Mg Mg Mg P P P P P P P P Mg Mg Mg Mg Mg Mg Mg Mg Mg Mg Mg Mg P P P P P P P P Mg Mg Mg Mg Mg Mg Mg Mg Mg Mg Mg Mg P P P P P P P P Mg Mg Mg Mg Mg Mg Mg Mg Mg Mg Mg Mg P P P P P P P P Mg Mg Mg Mg Mg Mg Mg Mg Mg Mg Mg P P P P Mg", "substrate_atoms": 210, "positions_from_the_learned_potential_A": [[-5.41, 3.6, 6.67], [-5.41, 5.4, 7.62], [-7.21, 5.4, 8.56], [-5.41, 3.6, 9.29], [-7.21, 3.6, 10.26], [-7.2, 5.4, 11.27], [-5.4, 3.6, 11.87], [-5.39, 5.39, 12.88], [-7.19, 5.39, 13.92], [-5.39, 3.6, 14.44], [-7.19, 3.6, 15.48], [-7.19, 5.39, 16.52], [-5.39, 3.6, 17.04], [-5.39, 5.39, 18.08], [-7.17, 5.5, 19.07], [-5.41, 3.58, 19.56], [-7.19, 3.52, 20.63], [-7.43, 5.39, 21.5], [-5.66, 3.68, 22.13], [-5.11, 5.23, 23.54], [-7.01, 4.77, 24.21], [-5.41, 7.2, 6.67], [-5.41, 9.0, 7.62], [-7.21, 9.0, 8.56], [-5.41, 7.2, 9.29], [-7.21, 7.19, 10.26], [-7.2, 8.99, 11.27], [-5.4, 7.19, 11.87], [-5.39, 8.99, 12.88], [-7.19, 8.99, 13.92], [-5.39, 7.19, 14.44], [-7.19, 7.19, 15.48], [-7.19, 8.99, 16.52], [-5.39, 7.19, 17.04], [-5.39, 8.99, 18.08], [-7.2, 8.97, 19.12], [-5.33, 7.28, 19.71], [-7.21, 7.21, 20.59], [-7.16, 8.96, 21.69], [-5.37, 6.98, 22.31], [-5.6, 8.89, 23.22], [-7.46, 9.41, 24.29], [-5.41, 10.8, 6.67], [-5.41, 12.59, 7.62], [-7.21, 12.6, 8.56], [-5.41, 10.8, 9.29], [-7.21, 10.79, 10.26], [-7.2, 12.59, 11.27], [-5.4, 10.79, 11.87], [-5.39, 12.59, 12.88], [-7.19, 12.59, 13.92], [-5.39, 10.79, 14.44], [-7.19, 10.79, 15.48], [-7.19, 12.59, 16.52], [-5.39, 10.79, 17.04], [-5.39, 12.59, 18.08], [-7.18, 12.64, 19.18], [-5.46, 10.84, 19.76], [-7.2, 10.84, 20.82], [-7.55, 12.74, 21.8], [-5.81, 10.95, 22.56], [-6.06, 12.79, 23.44], [-7.78, 12.46, 24.59], [-1.82, 3.6, 6.67], [-1.81, 5.4, 7.62], [-3.61, 5.4, 8.56], [-1.81, 3.6, 9.29], [-3.61, 3.6, 10.26], [-3.6, 5.4, 11.27], [-1.8, 3.6, 11.87], [-1.8, 5.39, 12.88], [-3.6, 5.39, 13.92], [-1.8, 3.6, 14.44], [-3.6, 3.6, 15.48], [-3.6, 5.39, 16.52], [-1.8, 3.6, 17.04], [-1.8, 5.39, 18.08], [-3.6, 5.42, 19.23], [-1.8, 3.62, 19.84], [-3.71, 3.57, 20.68], [-3.48, 5.2, 21.97], [-1.41, 3.5, 22.87], [-1.73, 5.41, 23.41], [-3.32, 5.18, 24.83], [-1.82, 7.2, 6.67], [-1.81, 9.0, 7.62], [-3.61, 9.0, 8.56], [-1.81, 7.2, 9.29], [-3.61, 7.19, 10.26], [-3.6, 8.99, 11.27], [-1.8, 7.19, 11.87], [-1.8, 8.99, 12.88], [-3.6, 8.99, 13.92], [-1.8, 7.19, 14.44], [-3.6, 7.19, 15.48], [-3.6, 8.99, 16.52], [-1.8, 7.19, 17.04], [-1.8, 8.99, 18.08], [-3.59, 9.17, 19.06], [-1.86, 7.26, 19.81], [-3.62, 7.08, 20.86], [-3.71, 9.06, 21.67], [-2.12, 7.24, 22.61], [-2.01, 9.22, 23.3], [-3.85, 9.36, 24.13], [-1.82, 10.8, 6.67], [-5.41, 1.8, 7.62], [-3.61, 12.6, 8.56], [-1.81, 10.8, 9.29], [-3.61, 10.79, 10.26], [-3.6, 12.59, 11.27], [-1.8, 10.79, 11.87], [-1.8, 12.59, 12.88], [-3.6, 12.59, 13.92], [-1.8, 10.79, 14.44], [-3.6, 10.79, 15.48], [-3.6, 12.59, 16.52], [-1.8, 10.79, 17.04], [-1.8, 12.59, 18.08], [-3.6, 12.56, 19.12], [-1.74, 10.82, 19.7], [-3.58, 10.76, 20.57], [-3.62, 12.49, 21.66], [-1.69, 11.06, 22.47], [-2.65, 12.81, 23.45], [-4.35, 12.82, 24.57], [-9.01, 3.6, 6.67], [-9.01, 5.4, 7.62], [-0.02, 1.81, 8.56], [-9.01, 3.6, 9.29], [3.58, 10.79, 10.26], [-0.01, 1.8, 11.27], [-8.99, 3.6, 11.87], [-8.99, 5.39, 12.88], [0.0, 1.8, 13.92], [-8.99, 3.6, 14.44], [0.0, 0.0, 15.48], [0.0, 1.8, 16.52], [-8.99, 3.6, 17.04], [-8.99, 5.39, 18.08], [-0.02, 1.8, 19.15], [-8.96, 3.64, 19.52], [-10.68, 3.61, 20.57], [0.14, 1.73, 21.74], [-8.93, 3.39, 22.04], [-8.7, 5.25, 23.09], [-10.16, 3.99, 24.05], [-9.01, 7.2, 6.67], [1.78, 5.4, 7.62], [-0.02, 5.4, 8.56], [-9.01, 7.2, 9.29], [-0.02, 3.6, 10.26], [-0.01, 5.4, 11.27], [-8.99, 7.19, 11.87], [1.8, 5.39, 12.88], [-0.0, 5.39, 13.92], [-8.99, 7.19, 14.44], [-0.0, 3.6, 15.48], [-0.0, 5.39, 16.52], [-8.99, 7.19, 17.04], [1.8, 5.39, 18.08], [-0.03, 5.48, 19.15], [-9.06, 7.22, 19.63], [0.01, 3.6, 20.77], [-0.16, 5.43, 21.78], [-8.96, 7.23, 22.2], [1.66, 5.29, 23.35], [-0.08, 5.82, 24.51], [1.78, 7.2, 6.67], [1.78, 9.0, 7.62], [-0.02, 9.0, 8.56], [1.78, 7.2, 9.29], [-0.02, 7.19, 10.26], [-0.01, 8.99, 11.27], [1.8, 7.19, 11.87], [1.8, 8.99, 12.88], [-0.0, 8.99, 13.92], [1.8, 7.19, 14.44], [-0.0, 7.19, 15.48], [-0.0, 8.99, 16.52], [1.8, 7.19, 17.04], [1.8, 8.99, 18.08], [0.01, 8.92, 19.11], [1.83, 7.21, 19.7], [0.03, 7.24, 20.65], [-0.17, 9.04, 21.72], [1.63, 7.15, 22.32], [1.44, 8.94, 23.27], [-0.22, 8.65, 24.35], [1.78, 10.8, 6.67], [-1.81, 1.8, 7.62], [-3.61, 1.81, 8.56], [1.78, 10.8, 9.29], [-0.02, 10.79, 10.26], [-3.6, 1.8, 11.27], [1.8, 10.79, 11.87], [-1.8, 1.8, 12.88], [-3.6, 1.8, 13.92], [1.8, 10.79, 14.44], [-0.0, 10.79, 15.48], [-3.6, 1.8, 16.52], [1.8, 10.79, 17.04], [-1.8, 1.8, 18.08], [-3.58, 1.82, 19.15], [1.79, 10.81, 19.78], [0.01, 10.95, 20.77], [-3.54, 1.94, 21.76], [1.43, 10.92, 22.75], [-0.87, 1.71, 23.68], [-4.67, 2.97, 24.29], [-6.11, 4.28, 50.93], [-6.9, 11.45, 50.04], [-4.37, 5.47, 49.92], [-7.55, 3.04, 49.56], [-0.3, 6.64, 49.52], [-3.17, 11.94, 48.17], [-2.3, 5.57, 48.62], [1.78, 7.77, 48.81], [-8.22, 4.92, 48.1], [-5.09, 6.86, 48.05], [-6.37, 10.15, 48.13], [-2.09, 1.23, 47.27], [0.49, 5.07, 47.79], [-5.33, 3.85, 48.11], [-1.01, 8.22, 47.78], [-6.17, 13.07, 48.38], [0.94, 9.43, 46.8], [-1.5, 3.83, 46.81], [-6.52, 5.53, 46.47], [-4.85, 11.37, 46.5], [-10.25, 4.35, 46.85], [-3.07, 7.39, 46.66], [-4.71, 1.71, 46.87], [-8.29, 9.45, 46.62], [-3.36, 3.03, 45.24], [-7.58, 7.54, 45.3], [2.8, 10.2, 45.24], [-3.79, 9.34, 45.34], [-8.36, 4.52, 45.01], [-3.02, 12.32, 45.03], [1.25, 7.5, 45.11], [-1.8, 5.74, 45.09], [-6.59, 10.45, 44.96], [-0.2, 2.56, 45.06], [-0.36, 10.7, 45.05], [-4.75, 6.41, 44.93], [-5.67, 8.42, 43.84], [-2.08, 1.23, 43.84], [-3.63, 4.74, 43.54], [-2.33, 10.31, 43.54], [-7.72, 12.1, 43.54], [-9.02, 6.54, 43.54], [-0.28, 6.63, 43.25], [-7.47, 3.03, 43.25], [0.58, 4.54, 42.09], [-5.82, 12.67, 42.09], [-5.54, 4.18, 42.09], [-1.14, 8.71, 42.09], [2.21, 10.46, 42.04], [-2.77, 2.79, 42.04], [-7.17, 7.59, 42.04], [-4.18, 9.26, 42.04], [-2.81, 12.02, 41.76], [1.66, 7.42, 41.76], [-8.55, 4.83, 41.76], [-2.22, 5.83, 41.76], [-6.57, 5.73, 40.42], [-4.78, 11.12, 40.42], [0.62, 9.32, 40.42], [-1.18, 3.93, 40.42], [-2.89, 7.79, 40.42], [-10.26, 3.67, 40.42], [-8.46, 9.06, 40.42], [-4.69, 2.39, 40.42], [-6.75, 10.22, 39.09], [-0.42, 11.22, 39.09], [-4.6, 6.63, 39.09], [-0.14, 2.03, 39.09], [-0.98, 8.19, 38.81], [0.41, 5.07, 38.8], [-5.98, 3.86, 38.81], [-5.37, 12.98, 38.8], [-2.94, 3.31, 38.76], [-3.74, 9.57, 38.76], [-7.61, 7.28, 38.76], [2.37, 9.94, 38.76], [-2.08, 1.23, 37.6], [-5.68, 8.42, 37.6], [-7.22, 11.94, 37.3], [-9.52, 6.71, 37.3], [-4.13, 4.91, 37.3], [-1.83, 10.14, 37.3], [-7.47, 3.03, 37.01], [-0.28, 6.63, 37.01], [-3.02, 11.74, 35.85], [-2.22, 5.48, 35.85], [1.65, 7.78, 35.85], [-8.33, 5.11, 35.85], [-6.37, 9.98, 35.8], [0.02, 11.19, 35.8], [-4.98, 6.86, 35.8], [-0.59, 2.07, 35.8], [0.79, 4.83, 35.52], [-5.54, 3.83, 35.52], [-1.35, 8.42, 35.52], [-5.82, 13.02, 35.52], [0.62, 9.32, 34.18], [-1.18, 3.93, 34.18], [-6.57, 5.73, 34.18], [-4.78, 11.12, 34.18], [-10.08, 4.19, 34.18], [-3.07, 7.26, 34.18], [-4.86, 1.87, 34.18], [-8.29, 9.59, 34.18], [-3.15, 3.03, 32.85], [-7.61, 7.63, 32.85], [2.59, 10.22, 32.85], [-3.74, 9.22, 32.85], [-8.17, 4.59, 32.57], [-3.19, 12.26, 32.57], [1.21, 7.46, 32.57], [-1.77, 5.79, 32.56], [-6.53, 10.51, 32.52], [-0.14, 2.38, 32.52], [-0.42, 10.87, 32.52], [-4.82, 6.34, 32.52], [-5.67, 8.42, 31.36], [-2.08, 1.23, 31.36], [-3.63, 4.74, 31.06], [-2.33, 10.31, 31.06], [-7.72, 12.1, 31.06], [-9.02, 6.54, 31.06], [-0.28, 6.63, 30.77], [-7.47, 3.03, 30.77], [0.42, 4.48, 29.54], [-5.81, 12.61, 29.5], [-5.58, 4.22, 29.72], [-0.99, 8.75, 29.6], [2.44, 10.56, 29.56], [-2.94, 2.8, 29.52], [-7.24, 7.75, 29.51], [-4.15, 9.11, 29.43], [-2.89, 11.99, 29.33], [1.73, 7.36, 29.33], [-8.36, 4.9, 29.25], [-2.26, 5.94, 29.36], [-6.28, 5.92, 28.14], [-5.05, 10.87, 27.83], [0.9, 9.31, 27.99], [-1.56, 4.08, 27.82], [-2.58, 7.83, 27.79], [-10.01, 3.7, 27.91], [-8.68, 9.05, 27.92], [-5.03, 2.61, 27.88], [-7.0, 9.26, 26.22], [-0.29, 11.35, 27.3], [-4.01, 6.14, 26.7], [-0.18, 2.16, 26.96], [-0.73, 8.69, 26.23], [0.23, 5.11, 26.34], [-3.68, 12.45, 26.44], [-3.49, 3.33, 25.84], [-3.85, 9.31, 26.14], [-7.42, 5.79, 25.94], [2.8, 9.88, 26.28], [-2.14, 1.23, 25.71], [-5.57, 7.39, 25.33], [-9.6, 6.72, 25.06], [-1.88, 10.9, 25.45], [-0.1, 11.88, 23.71]], "relaxed_positions_A": [[-5.41, 3.6, 6.67], [-5.41, 5.4, 7.62], [-7.21, 5.4, 8.56], [-5.41, 3.6, 9.29], [-7.21, 3.6, 10.26], [-7.2, 5.4, 11.27], [-5.4, 3.6, 11.87], [-5.39, 5.39, 12.88], [-7.19, 5.39, 13.92], [-5.39, 3.6, 14.44], [-7.19, 3.6, 15.48], [-7.19, 5.39, 16.52], [-5.39, 3.6, 17.04], [-5.39, 5.39, 18.08], [-7.18, 5.38, 19.06], [-5.39, 3.54, 19.53], [-7.15, 3.56, 20.62], [-7.49, 5.4, 21.47], [-5.57, 3.91, 22.05], [-4.96, 5.31, 23.53], [-6.98, 4.63, 24.2], [-5.41, 7.2, 6.67], [-5.41, 9.0, 7.62], [-7.21, 9.0, 8.56], [-5.41, 7.2, 9.29], [-7.21, 7.19, 10.26], [-7.2, 8.99, 11.27], [-5.4, 7.19, 11.87], [-5.39, 8.99, 12.88], [-7.19, 8.99, 13.92], [-5.39, 7.19, 14.44], [-7.19, 7.19, 15.48], [-7.19, 8.99, 16.52], [-5.39, 7.19, 17.04], [-5.39, 8.99, 18.08], [-7.19, 8.91, 19.08], [-5.35, 7.18, 19.65], [-7.21, 7.2, 20.61], [-7.1, 8.98, 21.67], [-5.33, 7.01, 22.25], [-5.57, 8.87, 23.23], [-7.37, 9.36, 24.33], [-5.41, 10.8, 6.67], [-5.41, 12.59, 7.62], [-7.21, 12.6, 8.56], [-5.41, 10.8, 9.29], [-7.21, 10.79, 10.26], [-7.2, 12.59, 11.27], [-5.4, 10.79, 11.87], [-5.39, 12.59, 12.88], [-7.19, 12.59, 13.92], [-5.39, 10.79, 14.44], [-7.19, 10.79, 15.48], [-7.19, 12.59, 16.52], [-5.39, 10.79, 17.04], [-5.39, 12.59, 18.08], [-7.19, 12.61, 19.15], [-5.42, 10.83, 19.77], [-7.17, 10.87, 20.87], [-7.43, 12.78, 21.83], [-5.72, 10.98, 22.58], [-6.12, 12.75, 23.62], [-7.87, 12.47, 24.66], [-1.82, 3.6, 6.67], [-1.81, 5.4, 7.62], [-3.61, 5.4, 8.56], [-1.81, 3.6, 9.29], [-3.61, 3.6, 10.26], [-3.6, 5.4, 11.27], [-1.8, 3.6, 11.87], [-1.8, 5.39, 12.88], [-3.6, 5.39, 13.92], [-1.8, 3.6, 14.44], [-3.6, 3.6, 15.48], [-3.6, 5.39, 16.52], [-1.8, 3.6, 17.04], [-1.8, 5.39, 18.08], [-3.6, 5.38, 19.16], [-1.79, 3.58, 19.79], [-3.71, 3.61, 20.67], [-3.38, 5.29, 21.85], [-1.32, 3.47, 22.63], [-1.63, 5.42, 23.27], [-3.15, 5.12, 24.58], [-1.82, 7.2, 6.67], [-1.81, 9.0, 7.62], [-3.61, 9.0, 8.56], [-1.81, 7.2, 9.29], [-3.61, 7.19, 10.26], [-3.6, 8.99, 11.27], [-1.8, 7.19, 11.87], [-1.8, 8.99, 12.88], [-3.6, 8.99, 13.92], [-1.8, 7.19, 14.44], [-3.6, 7.19, 15.48], [-3.6, 8.99, 16.52], [-1.8, 7.19, 17.04], [-1.8, 8.99, 18.08], [-3.6, 9.03, 19.11], [-1.83, 7.18, 19.73], [-3.61, 7.17, 20.78], [-3.72, 9.07, 21.7], [-1.95, 7.28, 22.47], [-2.04, 9.2, 23.33], [-3.86, 9.23, 24.21], [-1.82, 10.8, 6.67], [-5.41, 1.8, 7.62], [-3.61, 12.6, 8.56], [-1.81, 10.8, 9.29], [-3.61, 10.79, 10.26], [-3.6, 12.59, 11.27], [-1.8, 10.79, 11.87], [-1.8, 12.59, 12.88], [-3.6, 12.59, 13.92], [-1.8, 10.79, 14.44], [-3.6, 10.79, 15.48], [-3.6, 12.59, 16.52], [-1.8, 10.79, 17.04], [-1.8, 12.59, 18.08], [-3.61, 12.55, 19.1], [-1.75, 10.77, 19.64], [-3.54, 10.81, 20.64], [-3.24, 12.5, 21.65], [-1.55, 10.8, 22.32], [-2.96, 13.39, 23.55], [-4.5, 12.85, 24.8], [-9.01, 3.6, 6.67], [-9.01, 5.4, 7.62], [-0.02, 1.81, 8.56], [-9.01, 3.6, 9.29], [3.58, 10.79, 10.26], [-0.01, 1.8, 11.27], [-8.99, 3.6, 11.87], [-8.99, 5.39, 12.88], [0.0, 1.8, 13.92], [-8.99, 3.6, 14.44], [0.0, 0.0, 15.48], [0.0, 1.8, 16.52], [-8.99, 3.6, 17.04], [-8.99, 5.39, 18.08], [-0.02, 1.76, 19.11], [-8.99, 3.58, 19.61], [-10.79, 3.58, 20.52], [0.29, 1.66, 21.69], [-8.47, 3.26, 22.38], [-8.71, 5.25, 23.11], [-10.24, 3.97, 23.93], [-9.01, 7.2, 6.67], [1.78, 5.4, 7.62], [-0.02, 5.4, 8.56], [-9.01, 7.2, 9.29], [-0.02, 3.6, 10.26], [-0.01, 5.4, 11.27], [-8.99, 7.19, 11.87], [1.8, 5.39, 12.88], [0.0, 5.39, 13.92], [-8.99, 7.19, 14.44], [0.0, 3.6, 15.48], [0.0, 5.39, 16.52], [-8.99, 7.19, 17.04], [1.8, 5.39, 18.08], [-0.0, 5.41, 19.12], [-9.03, 7.17, 19.61], [0.02, 3.58, 20.77], [-0.03, 5.43, 21.72], [-8.91, 7.25, 22.21], [1.72, 5.3, 23.38], [-0.03, 5.79, 24.47], [1.78, 7.2, 6.67], [1.78, 9.0, 7.62], [-0.02, 9.0, 8.56], [1.78, 7.2, 9.29], [-0.02, 7.19, 10.26], [-0.01, 8.99, 11.27], [1.8, 7.19, 11.87], [1.8, 8.99, 12.88], [0.0, 8.99, 13.92], [1.8, 7.19, 14.44], [0.0, 7.19, 15.48], [0.0, 8.99, 16.52], [1.8, 7.19, 17.04], [1.8, 8.99, 18.08], [0.01, 8.85, 19.04], [1.87, 7.17, 19.7], [0.05, 7.21, 20.63], [0.07, 9.0, 21.59], [1.77, 7.16, 22.36], [1.42, 8.97, 23.24], [-0.22, 8.67, 24.35], [1.78, 10.8, 6.67], [-1.81, 1.8, 7.62], [-3.61, 1.81, 8.56], [1.78, 10.8, 9.29], [-0.02, 10.79, 10.26], [-3.6, 1.8, 11.27], [1.8, 10.79, 11.87], [-1.8, 1.8, 12.88], [-3.6, 1.8, 13.92], [1.8, 10.79, 14.44], [0.0, 10.79, 15.48], [-3.6, 1.8, 16.52], [1.8, 10.79, 17.04], [-1.8, 1.8, 18.08], [-3.59, 1.79, 19.14], [1.76, 10.77, 19.69], [-0.03, 10.96, 20.79], [-3.62, 1.97, 21.76], [1.45, 10.95, 22.61], [-0.95, 1.68, 23.57], [-4.77, 3.08, 24.31], [-6.2, 4.34, 51.01], [-7.0, 11.51, 50.13], [-4.47, 5.53, 50.0], [-7.65, 3.09, 49.64], [-0.39, 6.7, 49.6], [-3.27, 11.99, 48.26], [-2.39, 5.63, 48.71], [1.69, 7.83, 48.9], [-8.32, 4.97, 48.19], [-5.19, 6.92, 48.13], [-6.47, 10.2, 48.22], [-2.18, 1.29, 47.36], [0.39, 5.13, 47.88], [-5.43, 3.91, 48.2], [-1.1, 8.28, 47.87], [-6.27, 13.13, 48.46], [0.84, 9.49, 46.89], [-1.6, 3.89, 46.9], [-6.62, 5.59, 46.56], [-4.95, 11.43, 46.59], [-10.35, 4.41, 46.94], [-3.16, 7.44, 46.75], [-4.81, 1.76, 46.95], [-8.39, 9.5, 46.71], [-3.46, 3.09, 45.33], [-7.68, 7.6, 45.39], [2.7, 10.26, 45.33], [-3.89, 9.4, 45.43], [-8.46, 4.57, 45.1], [-3.12, 12.38, 45.12], [1.15, 7.56, 45.19], [-1.9, 5.8, 45.18], [-6.69, 10.51, 45.05], [-0.3, 2.61, 45.14], [-0.46, 10.76, 45.14], [-4.85, 6.46, 45.02], [-5.77, 8.48, 43.92], [-2.18, 1.29, 43.92], [-3.73, 4.8, 43.63], [-2.43, 10.36, 43.63], [-7.82, 12.16, 43.63], [-9.12, 6.6, 43.63], [-0.38, 6.68, 43.34], [-7.57, 3.09, 43.34], [0.48, 4.6, 42.18], [-5.91, 12.73, 42.18], [-5.63, 4.24, 42.18], [-1.24, 8.77, 42.18], [2.11, 10.52, 42.13], [-2.87, 2.85, 42.13], [-7.27, 7.65, 42.13], [-4.28, 9.32, 42.13], [-2.9, 12.08, 41.85], [1.56, 7.48, 41.85], [-8.64, 4.89, 41.85], [-2.32, 5.89, 41.85], [-6.67, 5.79, 40.51], [-4.87, 11.18, 40.51], [0.52, 9.38, 40.51], [-1.28, 3.99, 40.51], [-2.99, 7.84, 40.51], [-10.35, 3.72, 40.51], [-8.56, 9.12, 40.51], [-4.79, 2.45, 40.51], [-6.85, 10.28, 39.18], [-0.52, 11.28, 39.17], [-4.7, 6.68, 39.17], [-0.24, 2.09, 39.17], [-1.07, 8.24, 38.89], [0.31, 5.12, 38.89], [-6.08, 3.92, 38.89], [-5.47, 13.04, 38.89], [-3.04, 3.37, 38.84], [-3.84, 9.63, 38.84], [-7.71, 7.33, 38.84], [2.28, 10.0, 38.84], [-2.18, 1.29, 37.68], [-5.77, 8.48, 37.68], [-7.32, 11.99, 37.39], [-9.62, 6.77, 37.39], [-4.23, 4.97, 37.39], [-1.93, 10.19, 37.39], [-7.57, 3.09, 37.1], [-0.38, 6.68, 37.1], [-3.12, 11.79, 35.94], [-2.32, 5.53, 35.94], [1.56, 7.83, 35.94], [-8.43, 5.17, 35.94], [-6.47, 10.04, 35.89], [-0.07, 11.24, 35.89], [-5.08, 6.92, 35.89], [-0.69, 2.12, 35.89], [0.69, 4.89, 35.61], [-5.63, 3.88, 35.61], [-1.45, 8.48, 35.61], [-5.91, 13.08, 35.61], [0.52, 9.38, 34.27], [-1.28, 3.99, 34.27], [-6.67, 5.78, 34.27], [-4.87, 11.18, 34.27], [-10.18, 4.25, 34.27], [-3.16, 7.32, 34.27], [-4.96, 1.93, 34.27], [-8.38, 9.64, 34.27], [-3.25, 3.09, 32.94], [-7.71, 7.68, 32.93], [2.49, 10.28, 32.93], [-3.84, 9.28, 32.93], [-8.26, 4.65, 32.65], [-3.28, 12.32, 32.65], [1.11, 7.52, 32.65], [-1.87, 5.85, 32.65], [-6.63, 10.56, 32.6], [-0.24, 2.44, 32.61], [-0.52, 10.93, 32.61], [-4.92, 6.4, 32.6], [-5.77, 8.48, 31.45], [-2.18, 1.29, 31.45], [-3.73, 4.8, 31.15], [-2.43, 10.36, 31.15], [-7.82, 12.16, 31.15], [-9.12, 6.6, 31.15], [-0.38, 6.68, 30.86], [-7.57, 3.09, 30.86], [0.35, 4.53, 29.59], [-5.89, 12.57, 29.56], [-5.7, 4.33, 29.79], [-1.09, 8.82, 29.7], [2.4, 10.64, 29.64], [-3.05, 2.85, 29.61], [-7.4, 7.91, 29.63], [-4.21, 9.18, 29.56], [-2.88, 12.1, 29.46], [1.6, 7.47, 29.39], [-8.58, 4.9, 29.4], [-2.27, 5.93, 29.43], [-6.64, 6.0, 28.3], [-5.16, 10.8, 27.86], [0.76, 9.47, 28.09], [-1.6, 4.04, 27.88], [-2.61, 7.84, 27.86], [-10.05, 3.65, 27.89], [-8.8, 9.19, 27.93], [-5.14, 2.74, 27.89], [-7.0, 9.13, 26.3], [-0.37, 11.5, 27.24], [-4.49, 6.38, 27.28], [-0.22, 2.13, 26.95], [-0.75, 8.77, 26.26], [0.16, 5.09, 26.34], [-3.72, 12.41, 26.58], [-3.49, 3.5, 25.86], [-3.83, 9.34, 26.2], [-7.45, 5.64, 25.99], [2.62, 9.86, 26.38], [-2.22, 1.32, 25.6], [-5.6, 7.2, 25.28], [-9.6, 6.69, 25.06], [-1.95, 10.95, 25.41], [-0.35, 12.01, 23.66]], "largest_force_eV_per_A": 0.057}, "notes_on_the_results": {"warnings": ["Alone, the slab of Mg₃P₂ has states deep in its gap, as a face that isn't fully reconstructed does. Its bare levels, the dipole and the work may therefore be far from a real surface's, and so may the line-up where the crystals hardly bond.", "The joined cell has rearranged, moving an atom of O in ZrO₂ by 1.7 Å and an atom of Mg in Mg₃P₂ by 1.9 Å, and another search could end elsewhere.", "The crystals have begun to react or mix, and the values include that. These atoms have lost at least half of their shortest bonds to their own crystal, and are bonded to the other: 1 O of ZrO₂ (from Zr to Mg).", "Alone, the slab of Mg₃P₂ has rearranged, moving an atom of Mg by 2.0 Å. Its bare levels are that slab's, and the work is measured against it."]}, "run_times": ["structure search with the learned potential PET-MAD and D3 (370 atoms): 1,550 s on 16 vCPUs (Intel Xeon).", "r²SCAN+rVV10 potentials and edges of a bulk crystal in our DFT code, 2 runs (6 to 40 atoms): 4 to 16 s each on 16 vCPUs (AMD EPYC, Intel Xeon).", "HSE06 band edges of a bulk crystal in our DFT code, 2 runs (6 to 40 atoms): 6 to 53 s each on 16 vCPUs (AMD EPYC, Intel Xeon).", "r²SCAN+rVV10 relaxation of a slab in our DFT code, 7 runs (160 to 370 atoms): 169 to 3,821 s each on 16 vCPUs (Intel Xeon).", "r²SCAN+rVV10 single point of a slab in our DFT code, 5 runs (160 to 370 atoms): 87 to 1,224 s each on 16 vCPUs (AMD EPYC, Intel Xeon)."]}